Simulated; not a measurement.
{"material": "P2₁2₁2₁ GeF₂(101) on R-3c Fe₂O₃(0001)", "family": "junctions of semiconductors and insulators", "design": {"substrate": "Fe2O3", "film": "GeF2", "fit": 1}, "method": "One abrupt interface between two stoichiometric slabs in vacuum, at 0 K, with the film strained to the substrate. Indices are on the axes of each space group's standard setting. Each crystal was relaxed beforehand in r²SCAN+rVV10 in VASP. The learned potential PET-MAD ranked its faces and endings, and with D3 chose the arrangement, and but for magnetic metals and some other magnets set the film's thinning and inner displacements and each slab's far face, which DFT holds as they are. r²SCAN+rVV10 in our DFT code (PAW, 480 eV, dipole correction) relaxed up to 6 Å on each side of the interface, and the same atoms of each slab alone, for up to three pairs of endings. The values are those of the pair with the highest work of separation less the cost of its two cuts, which is the potential's less what the bare slabs gain in DFT. Band edges are those of the unstrained bulk crystals in HSE06, plus any spin–orbit shift from r²SCAN in VASP, lined up by the atoms' potentials in each slab's middle, and followed to the interface along any field there.", "check_against_measurements": {"summary": "The valence offsets were compared with published measurements on 103 pairs, whatever face was measured, and the conduction offsets on 40, many of them derived from measured gaps. They were 0.91 and 0.93 eV off (root mean square). Half of the valence offsets were within 0.38 eV, but 19 missed by over 1 eV, and the worst by 3.9 eV. Sorted afterwards, those with a face that is said to be made neutral by a partly filled plane, or with a warning of a field, did no better than predicting no change, and those with a gap of over 6 eV were about 1.2 eV off. The work and the dipole are unchecked. About a fifth of the library was added after this comparison: most of its magnets, ordered alloys and semimetals, every crystal of over 24 atoms, and those with Pr, Nd or a noble gas.", "properties": {"valence offset": {"bar": "missed, with a mean error in a change of 0.92 eV, against a bar of 0.35 and 1.76 for predicting no change", "least_change_taken_as_resolved": "0.95 eV"}, "conduction offset": {"bar": "missed, with a mean error in a change of 0.70 eV, against a bar of 0.35 and 1.42 for predicting no change", "least_change_taken_as_resolved": "0.95 eV"}}}, "known_limit": "Our DFT code often warns that a k-mesh, which is shifted off Γ, lacks the crystal's symmetry. For 107 bulk crystals with that warning, the HSE06 gaps were within 0.1 eV of VASP's. Its effect on the slabs is untested.", "warnings": ["HSE06 can miss a magnet's gap by over 1 eV. It makes those of iron(III)'s and chromium(III)'s oxides too wide, and those of manganese(II)'s compounds too narrow.", "Nothing tests how far the two crystals would react in time, or whether this interface could be grown. Other faces, endings or oxygen contents can give very different values."], "caution": "Some of these results are doubtful; see the notes after them.", "substrate": {"formula": "Fe2O3", "space_group": "R-3c", "lattice_lengths_A": [4.993, 4.993, 13.698], "face": "(0001)", "cells_in_the_ending": 1, "outer_planes_before_relaxing": "Fe, O₃ at 0.8 Å, Fe at 1.7 Å, Fe at 2.3 Å", "on_the_relaxed_bare_face": "each element's outermost atom lies at a depth of 0.0 Å for Fe and 0.3 Å for O", "space_group_note": "The group is that without the spins. The cell was relaxed in a magnetic order of lower symmetry.", "hse06_gap_eV": 3.44, "r2scan_rvv10_gap_without_spin_orbit_coupling_eV": 1.54, "spin_orbit_coupling_included": false, "bare_ionisation_energy_eV": 5.98, "bare_electron_affinity_eV": 2.53}, "film": {"formula": "GeF2", "space_group": "P2_12_12_1", "lattice_lengths_A": [4.41, 5.09, 7.952], "face": "(101)", "cells_in_the_ending": 1, "outer_planes_before_relaxing": "GeF, F at 0.5 Å, GeF at 1.0 Å, F₂ at 1.5 Å", "on_the_relaxed_bare_face": "each element's outermost atom lies at a depth of 0.0 Å for Ge and 0.3 Å for F", "note": "The lattice lengths are the unstrained crystal's, and the bare levels the strained film's.", "hse06_gap_eV": 5.14, "r2scan_rvv10_gap_without_spin_orbit_coupling_eV": 4.42, "spin_orbit_coupling_included": true, "bare_ionisation_energy_eV": 7.28, "bare_electron_affinity_eV": 2.14}, "fit": "1 cell of GeF₂(101) on 2 of Fe₂O₃(0001), with [010] along [1-210], in 43.2 Å² and 160 atoms; the film is strained by −1.9% and −4.9% in the plane and +4.9% along its normal", "values": {"valence_offset_eV": 0.11, "conduction_offset_eV": 1.81, "work_of_separation_J_per_m2": 1.11, "shortest_distance_across_A": 1.88, "interface_dipole_eV": 1.41, "alignment": "between types I and II, as the two valence edges are nearly level"}, "standard_errors": {}, "definitions": {"valence_offset_eV": "The film's valence edge less the substrate's.", "conduction_offset_eV": "The film's conduction edge less the substrate's.", "work_of_separation_J_per_m2": "The energy to part the interface into two relaxed slabs, with the film still strained.", "shortest_distance_across_A": "The shortest distance between an atom of the substrate and one of the film.", "interface_dipole_eV": "How far joining raises the film's levels against the substrate's, from where a common vacuum level puts them."}, "search": ["the learned potential PET-MAD, with D3's dispersion, relaxed 32 placings, and has a work of separation of 1.02 J/m² for this one", "Fe₂O₃ ends, before relaxing and in one cell of its face, in Fe, O₃ at 0.8 Å, Fe at 1.7 Å, Fe at 2.3 Å", "GeF₂ ends, before relaxing and in one cell of its face, in GeF, F at 0.5 Å, GeF at 1.0 Å, F₂ at 1.5 Å", "GeF₂ is chiral, and the search may have laid it in either hand", "the potential has no spin, and was given Ga in place of Fe"], "other_endings": [], "bonding": "shortest distance across 1.88 Å (F–Fe, the film's atom first); contacts within 1.17 times their covalent radii and 0.7 Å of both atoms' shortest: F–Fe 6.9 per nm² at 1.88–2.20 Å, Ge–O 6.9 per nm² at 1.95–2.10 Å", "magnetism": ["bulk Fe₂O₃ is antiferromagnetic, with 3.9 µB on Fe, which came lowest from 10 collinear starts in VASP's r²SCAN before it was relaxed, by 102 meV for each magnetic atom; longer and non-collinear orders weren't tried, and the real crystal's may differ", "in our DFT code's spheres, which differ from VASP's, its magnetic atoms nearest the interface have 3.5 to 3.6 µB on Fe, against 3.3 µB on Fe at the bare face; inside the slab they have 3.7 µB on Fe", "Fe₂O₃'s cells are counted as magnetic ones, and its slab's moments needn't cancel", "with spins started as in the bulk, the joined cell has 0.0 µB, and its parts 0.0"], "moments_of_the_structures_atoms_bohr_magnetons": [3.33, -0.02, -0.02, -0.02, -3.63, -3.76, 0.03, 0.03, 0.03, 3.68, 3.69, 0.0, 0.0, 0.0, -3.68, -3.69, -0.0, -0.0, -0.0, 3.69, 3.69, 0.0, 0.0, -0.0, -3.69, -3.69, -0.0, -0.0, -0.0, 3.69, 3.69, 0.0, 0.0, -0.0, -3.69, -3.69, -0.01, 0.0, 0.0, 3.68, 3.68, -0.04, -0.03, -0.02, -3.66, -3.67, -0.03, -0.06, -0.04, 3.58, 3.33, -0.02, -0.02, -0.02, -3.63, -3.76, 0.03, 0.03, 0.03, 3.68, 3.69, 0.0, 0.0, 0.0, -3.68, -3.69, -0.0, -0.0, -0.0, 3.69, 3.69, -0.0, 0.0, 0.0, -3.69, -3.69, 0.0, 0.0, 0.0, 3.69, 3.69, -0.0, -0.0, 0.0, -3.69, -3.69, 0.01, -0.0, -0.0, 3.68, 3.69, 0.02, 0.04, 0.02, -3.75, -3.64, 0.01, -0.04, -0.04, 3.49, -0.0, 0.0, 0.0, 0.0, 0.0, 0.0, -0.0, 0.0, -0.0, 0.0, 0.0, 0.0, 0.0, 0.0, 0.0, 0.0, 0.0, 0.0, 0.0, 0.0, -0.0, 0.0, 0.0, -0.0, -0.0, 0.0, 0.0, -0.0, -0.0, 0.0, 0.0, 0.0, -0.0, 0.0, 0.0, 0.0, 0.0, 0.0, 0.0, 0.0, 0.0, 0.0, 0.0, 0.0, 0.0, 0.0, 0.0, 0.0, 0.0, 0.0, 0.0, 0.0, 0.0, -0.0, 0.11, -0.0, 0.0, 0.1, 0.03, -0.01], "structure": {"cell_A": [[4.993, 0.0, 0.0], [0.0, 8.647, 0.0], [0.0, 0.0, 56.0]], "symbols": "Fe O O O Fe Fe O O O Fe Fe O O O Fe Fe O O O Fe Fe O O O Fe Fe O O O Fe Fe O O O Fe Fe O O O Fe Fe O O O Fe Fe O O O Fe Fe O O O Fe Fe O O O Fe Fe O O O Fe Fe O O O Fe Fe O O O Fe Fe O O O Fe Fe O O O Fe Fe O O O Fe Fe O O O Fe Fe O O O Fe Ge F F Ge F F F F Ge F F Ge Ge F F Ge F F F F Ge F F Ge Ge F F Ge F F F F Ge F F Ge Ge F F Ge F F F F Ge F F Ge Ge F F Ge F F F F Ge F F Ge", "substrate_atoms": 100, "positions_from_the_learned_potential_A": [[0.0, 0.0, 6.87], [3.33, 2.76, 7.0], [0.94, 1.5, 7.0], [3.22, 0.06, 6.99], [0.0, 2.88, 7.88], [2.5, 1.44, 8.24], [4.22, 1.54, 9.23], [1.54, 2.88, 9.23], [4.22, 4.22, 9.23], [2.5, 4.32, 10.1], [4.99, 2.88, 10.64], [0.77, 1.33, 11.48], [3.46, 0.0, 11.48], [3.26, 3.0, 11.48], [2.5, 1.44, 12.31], [0.0, 0.0, 12.92], [1.73, 0.11, 13.76], [4.03, 1.44, 13.76], [1.73, 2.77, 13.76], [4.99, 2.88, 14.59], [2.5, 1.44, 15.21], [0.77, 4.21, 16.04], [3.46, 2.88, 16.04], [0.77, 1.55, 16.04], [2.5, 4.32, 16.88], [0.0, 2.88, 17.49], [1.73, 3.0, 18.33], [1.53, 0.0, 18.33], [4.23, 1.33, 18.33], [2.5, 1.44, 19.16], [0.0, 0.0, 19.77], [3.26, 2.77, 20.61], [0.96, 1.44, 20.61], [3.26, 0.11, 20.61], [4.99, 2.88, 21.44], [2.5, 1.44, 22.06], [4.23, 1.55, 22.89], [1.53, 2.88, 22.89], [4.23, 4.21, 22.89], [2.49, 4.34, 23.7], [4.99, 2.91, 24.26], [0.73, 1.34, 25.15], [3.46, 0.01, 25.1], [3.25, 2.99, 25.11], [2.49, 1.43, 25.86], [4.99, 0.01, 26.48], [1.73, 0.13, 27.39], [3.99, 1.45, 27.39], [1.74, 2.73, 27.41], [4.98, 3.0, 27.95], [2.5, 4.32, 6.87], [0.83, 7.08, 7.0], [3.44, 5.82, 7.0], [0.73, 4.39, 6.99], [2.5, 7.21, 7.88], [4.99, 5.76, 8.24], [1.72, 5.87, 9.23], [4.04, 7.2, 9.23], [1.73, 8.54, 9.23], [4.99, 8.65, 10.1], [2.5, 7.21, 10.64], [3.26, 5.65, 11.48], [0.96, 4.32, 11.48], [0.77, 7.32, 11.48], [4.99, 5.76, 12.31], [2.5, 4.32, 12.92], [4.23, 4.44, 13.76], [1.53, 5.76, 13.76], [4.23, 7.09, 13.76], [2.5, 7.21, 14.59], [0.0, 5.76, 15.21], [3.26, 8.53, 16.04], [0.96, 7.21, 16.04], [3.26, 5.88, 16.04], [4.99, 8.65, 16.88], [2.5, 7.21, 17.49], [4.23, 7.32, 18.33], [4.03, 4.32, 18.33], [1.73, 5.65, 18.33], [4.99, 5.76, 19.16], [2.5, 4.32, 19.77], [0.77, 7.09, 20.61], [3.46, 5.76, 20.61], [0.77, 4.44, 20.61], [2.5, 7.21, 21.44], [0.0, 5.76, 22.06], [1.73, 5.88, 22.89], [4.03, 7.21, 22.89], [1.73, 8.53, 22.89], [0.0, 8.63, 23.68], [2.49, 7.18, 24.29], [3.29, 5.64, 25.12], [0.97, 4.31, 25.15], [0.78, 7.34, 25.15], [0.01, 5.78, 26.14], [2.5, 4.32, 26.48], [4.15, 4.45, 27.35], [1.56, 5.69, 27.35], [4.27, 7.18, 27.34], [2.54, 7.1, 27.87], [4.84, 1.98, 49.13], [4.34, 7.99, 48.82], [0.31, 3.71, 48.76], [2.41, 4.78, 48.24], [1.34, 6.31, 48.34], [1.35, 1.38, 48.15], [3.87, 1.95, 47.4], [3.85, 5.9, 47.28], [4.99, 7.43, 47.26], [2.8, 8.37, 46.5], [1.81, 4.44, 46.54], [2.39, 1.45, 46.22], [4.77, 4.14, 45.0], [4.27, 1.31, 44.75], [0.22, 5.85, 44.52], [2.31, 6.78, 44.01], [1.24, 8.33, 44.04], [1.01, 3.49, 43.72], [3.54, 4.22, 43.3], [3.7, 8.03, 43.04], [4.82, 0.89, 43.03], [2.8, 1.87, 42.57], [1.81, 6.43, 42.24], [2.33, 3.55, 42.02], [4.81, 6.17, 40.98], [4.32, 3.27, 40.74], [0.29, 7.85, 40.43], [2.32, 0.16, 39.95], [1.21, 1.67, 39.95], [1.01, 5.53, 39.68], [3.54, 6.25, 39.25], [3.7, 1.42, 38.99], [4.82, 2.92, 38.98], [2.8, 3.9, 38.53], [1.81, 8.46, 38.2], [2.33, 5.58, 37.97], [4.81, 8.21, 36.94], [4.32, 5.31, 36.7], [0.29, 1.24, 36.38], [2.32, 2.19, 35.9], [1.21, 3.7, 35.9], [1.01, 7.56, 35.63], [3.57, 8.29, 35.09], [3.7, 3.38, 34.9], [4.78, 4.95, 34.91], [2.72, 5.88, 34.46], [1.67, 1.78, 34.19], [2.39, 7.57, 33.82], [0.44, 1.71, 32.49], [4.2, 7.06, 32.55], [0.6, 3.53, 32.42], [2.68, 4.36, 31.45], [1.52, 5.98, 31.62], [1.98, 1.47, 31.62], [4.81, 2.56, 29.69], [4.21, 5.48, 30.44], [0.04, 7.08, 30.85], [2.63, 7.5, 29.63], [2.05, 4.09, 29.82], [2.49, 1.41, 28.76]], "relaxed_positions_A": [[0.0, 0.0, 6.87], [3.33, 2.76, 7.0], [0.94, 1.5, 7.0], [3.22, 0.06, 6.99], [0.0, 2.88, 7.88], [2.5, 1.44, 8.24], [4.22, 1.54, 9.23], [1.54, 2.88, 9.23], [4.22, 4.22, 9.23], [2.5, 4.32, 10.1], [4.99, 2.88, 10.64], [0.77, 1.33, 11.48], [3.46, 0.0, 11.48], [3.26, 3.0, 11.48], [2.5, 1.44, 12.31], [0.0, 0.0, 12.92], [1.73, 0.11, 13.76], [4.03, 1.44, 13.76], [1.73, 2.77, 13.76], [4.99, 2.88, 14.59], [2.5, 1.44, 15.21], [0.77, 4.21, 16.04], [3.46, 2.88, 16.04], [0.77, 1.55, 16.04], [2.5, 4.32, 16.88], [0.0, 2.88, 17.49], [1.73, 3.0, 18.33], [1.53, 0.0, 18.33], [4.23, 1.33, 18.33], [2.5, 1.44, 19.16], [0.0, 0.0, 19.77], [3.26, 2.77, 20.61], [0.96, 1.44, 20.61], [3.26, 0.11, 20.61], [4.99, 2.88, 21.44], [2.5, 1.44, 22.06], [4.23, 1.55, 22.89], [1.53, 2.88, 22.89], [4.23, 4.21, 22.89], [2.5, 4.33, 23.73], [5.01, 2.91, 24.33], [0.76, 1.34, 25.19], [3.47, 0.01, 25.18], [3.28, 2.97, 25.16], [2.5, 1.44, 25.97], [5.01, 0.03, 26.63], [1.79, 0.09, 27.47], [4.1, 1.48, 27.62], [1.79, 2.73, 27.48], [5.12, 3.11, 28.35], [2.5, 4.32, 6.87], [0.83, 7.08, 7.0], [3.44, 5.82, 7.0], [0.73, 4.39, 6.99], [2.5, 7.21, 7.88], [4.99, 5.76, 8.24], [1.72, 5.87, 9.23], [4.04, 7.2, 9.23], [1.73, 8.54, 9.23], [4.99, 8.65, 10.1], [2.5, 7.21, 10.64], [3.26, 5.65, 11.48], [0.96, 4.32, 11.48], [0.77, 7.32, 11.48], [4.99, 5.76, 12.31], [2.5, 4.32, 12.92], [4.23, 4.44, 13.76], [1.53, 5.76, 13.76], [4.23, 7.09, 13.76], [2.5, 7.21, 14.59], [0.0, 5.76, 15.21], [3.26, 8.53, 16.04], [0.96, 7.21, 16.04], [3.26, 5.88, 16.04], [4.99, 8.65, 16.88], [2.5, 7.21, 17.49], [4.23, 7.32, 18.33], [4.03, 4.32, 18.33], [1.73, 5.65, 18.33], [4.99, 5.76, 19.16], [2.5, 4.32, 19.77], [0.77, 7.09, 20.61], [3.46, 5.76, 20.61], [0.77, 4.44, 20.61], [2.5, 7.21, 21.44], [0.0, 5.76, 22.06], [1.73, 5.88, 22.89], [4.03, 7.21, 22.89], [1.73, 8.53, 22.89], [0.01, 8.64, 23.73], [2.51, 7.19, 24.35], [3.32, 5.65, 25.18], [0.98, 4.32, 25.19], [0.8, 7.32, 25.21], [0.05, 5.77, 26.17], [2.56, 4.31, 26.58], [4.23, 4.38, 27.43], [1.63, 5.71, 27.43], [4.26, 7.15, 27.42], [2.56, 7.1, 28.08], [4.82, 2.05, 48.96], [4.32, 8.06, 48.66], [0.3, 3.78, 48.59], [2.4, 4.85, 48.07], [1.32, 6.38, 48.17], [1.33, 1.45, 47.99], [3.86, 2.02, 47.24], [3.83, 5.96, 47.11], [4.97, 7.5, 47.09], [2.78, 8.44, 46.33], [1.8, 4.5, 46.37], [2.38, 1.52, 46.05], [4.75, 4.21, 44.84], [4.26, 1.37, 44.58], [0.2, 5.92, 44.35], [2.29, 6.85, 43.84], [1.23, 8.4, 43.87], [0.99, 3.56, 43.56], [3.52, 4.29, 43.13], [3.69, 8.1, 42.87], [4.8, 0.96, 42.86], [2.78, 1.94, 42.41], [1.79, 6.5, 42.08], [2.31, 3.62, 41.85], [4.79, 6.24, 40.82], [4.3, 3.34, 40.58], [0.27, 7.92, 40.26], [2.31, 0.22, 39.78], [1.2, 1.73, 39.78], [0.99, 5.59, 39.51], [3.52, 6.32, 39.09], [3.69, 1.49, 38.82], [4.8, 2.99, 38.81], [2.78, 3.97, 38.36], [1.79, 8.53, 38.03], [2.31, 5.65, 37.81], [4.79, 8.28, 36.77], [4.3, 5.37, 36.53], [0.27, 1.3, 36.21], [2.31, 2.26, 35.74], [1.2, 3.77, 35.73], [0.99, 7.63, 35.46], [3.54, 8.34, 34.94], [3.7, 3.46, 34.72], [4.76, 5.04, 34.76], [2.74, 5.92, 34.33], [1.67, 1.84, 34.01], [2.32, 7.61, 33.7], [0.12, 1.74, 32.59], [4.16, 7.2, 32.31], [0.48, 3.55, 32.36], [2.35, 4.23, 31.45], [1.48, 5.86, 31.61], [1.46, 1.32, 31.49], [4.28, 2.61, 29.96], [4.02, 5.4, 30.34], [-0.15, 7.03, 30.6], [2.91, 7.65, 29.86], [1.54, 4.02, 29.77], [2.6, 1.44, 28.86]], "largest_force_eV_per_A": 0.076}, "notes_on_the_results": {"warnings": ["The joined cell has rearranged, moving an atom of F in GeF₂ by 1.5 Å, and another search could end elsewhere.", "The crystals have begun to react or mix, and the values include that. These atoms have lost at least half of their shortest bonds to their own crystal, and are bonded to the other: 1 F of GeF₂ (from Ge to Fe) and 1 Ge of GeF₂ (from F to O)."]}, "run_times": ["structure search with the learned potential PET-MAD and D3 (160 atoms): 475 s on 16 vCPUs (AMD EPYC).", "r²SCAN+rVV10 potentials and edges of a bulk crystal in our DFT code, 2 runs (10 to 12 atoms): 6 to 8 s each on 16 vCPUs (AMD EPYC).", "HSE06 band edges of a bulk crystal in our DFT code, 2 runs (10 to 12 atoms): 11 to 16 s each on 16 vCPUs (AMD EPYC).", "r²SCAN+rVV10 relaxation of a slab in our DFT code, 4 runs (60 to 160 atoms): 100 to 3,556 s each on 16 vCPUs (AMD EPYC, Intel Xeon).", "r²SCAN+rVV10 single point of a slab in our DFT code (160 atoms): 352 s on 60 vCPUs (Intel Xeon).", "r²SCAN+rVV10 single point of a slab in our DFT code, 2 runs (60 to 100 atoms): 25 to 166 s each on 16 vCPUs (AMD EPYC, Intel Xeon)."]}